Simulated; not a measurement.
{"material": "C2/m Lu₂Si₂O₇(110) on P4₂/mnm GeO₂(100)", "family": "junctions of semiconductors and insulators", "design": {"substrate": "GeO2", "film": "Lu2Si2O7", "fit": 1}, "method": "One abrupt interface between two stoichiometric slabs in vacuum, at 0 K, with the film strained to the substrate. Indices are on the axes of each space group's standard setting. Each crystal was relaxed beforehand in r²SCAN+rVV10 in VASP. The learned potential PET-MAD ranked its faces and endings, and with D3 chose the arrangement, and but for magnetic metals and some other magnets set the film's thinning and inner displacements and each slab's far face, which DFT holds as they are. r²SCAN+rVV10 in our DFT code (PAW, 480 eV, dipole correction) relaxed up to 6 Å on each side of the interface, and the same atoms of each slab alone, for up to three pairs of endings. The values are those of the pair with the highest work of separation less the cost of its two cuts, which is the potential's less what the bare slabs gain in DFT. Band edges are those of the unstrained bulk crystals in HSE06, plus any spin–orbit shift from r²SCAN in VASP, lined up by the atoms' potentials in each slab's middle, and followed to the interface along any field there.", "check_against_measurements": {"summary": "The valence offsets were compared with published measurements on 103 pairs, whatever face was measured, and the conduction offsets on 40, many of them derived from measured gaps. They were 0.91 and 0.93 eV off (root mean square). Half of the valence offsets were within 0.38 eV, but 19 missed by over 1 eV, and the worst by 3.9 eV. Sorted afterwards, those with a face that is said to be made neutral by a partly filled plane, or with a warning of a field, did no better than predicting no change, and those with a gap of over 6 eV were about 1.2 eV off. The work and the dipole are unchecked. About a fifth of the library was added after this comparison: most of its magnets, ordered alloys and semimetals, every crystal of over 24 atoms, and those with Pr, Nd or a noble gas.", "properties": {"valence offset": {"bar": "missed, with a mean error in a change of 0.92 eV, against a bar of 0.35 and 1.76 for predicting no change", "least_change_taken_as_resolved": "0.95 eV"}, "conduction offset": {"bar": "missed, with a mean error in a change of 0.70 eV, against a bar of 0.35 and 1.42 for predicting no change", "least_change_taken_as_resolved": "0.95 eV"}}}, "known_limit": "Where our DFT code holds a lanthanide's 4f shell in the core, it uses pslibrary's PAW files with an added f projector. That projector was set by agreement with VASP, so a repeat in VASP isn't wholly independent.", "warnings": ["The 4f electrons of Lu are held in the core, as for a trivalent atom, by pslibrary's PAW files with an added f projector that was set by agreement with VASP.", "Nothing tests how far the two crystals would react in time, or whether this interface could be grown. Other faces, endings or oxygen contents can give very different values."], "substrate": {"formula": "GeO2", "space_group": "P4_2/mnm", "lattice_lengths_A": [4.4, 4.4, 2.875], "face": "(100)", "cells_in_the_ending": 1, "outer_planes_before_relaxing": "O, Ge at 0.9 Å, O at 1.7 Å, O at 2.2 Å", "on_the_relaxed_bare_face": "each element's outermost atom lies at a depth of 0.0 Å for O and 1.0 Å for Ge", "hse06_gap_eV": 3.75, "r2scan_rvv10_gap_without_spin_orbit_coupling_eV": 2.51, "spin_orbit_coupling_included": true, "bare_ionisation_energy_eV": 9.57, "bare_electron_affinity_eV": 5.82}, "film": {"formula": "Lu2Si2O7", "space_group": "C2/m", "lattice_lengths_A": [6.701, 8.735, 4.699], "face": "(110)", "cells_in_the_ending": 1, "outer_planes_before_relaxing": "O₂, Lu at 0.4 Å, Si at 0.9 Å, O at 1.6 Å", "on_the_relaxed_bare_face": "each element's outermost atom lies at a depth of 0.0 Å for O, 0.7 Å for Lu and 0.9 Å for Si", "note": "The lattice lengths are the unstrained crystal's, and the bare levels the strained film's.", "hse06_gap_eV": 6.72, "r2scan_rvv10_gap_without_spin_orbit_coupling_eV": 5.47, "spin_orbit_coupling_included": true, "bare_ionisation_energy_eV": 8.36, "bare_electron_affinity_eV": 1.64}, "fit": "2 cells of Lu₂Si₂O₇(110) on 4 of GeO₂(100), with [1-10] along [01-1], in 50.6 Å² and 184 atoms; the film is strained by +3.3% and −4.6% in the plane and +0.5% along its normal", "values": {"valence_offset_eV": 0.87, "conduction_offset_eV": 3.84, "work_of_separation_J_per_m2": 0.55, "shortest_distance_across_A": 1.92, "interface_dipole_eV": -0.35, "alignment": "staggered (type II), with the lower conduction edge in GeO₂ and the higher valence edge in Lu₂Si₂O₇"}, "standard_errors": {}, "definitions": {"valence_offset_eV": "The film's valence edge less the substrate's.", "conduction_offset_eV": "The film's conduction edge less the substrate's.", "work_of_separation_J_per_m2": "The energy to part the interface into two relaxed slabs, with the film still strained.", "shortest_distance_across_A": "The shortest distance between an atom of the substrate and one of the film.", "interface_dipole_eV": "How far joining raises the film's levels against the substrate's, from where a common vacuum level puts them."}, "search": ["the learned potential PET-MAD, with D3's dispersion, relaxed 32 placings, and has a work of separation of 0.55 J/m² for this one", "GeO₂ ends, before relaxing and in one cell of its face, in O, Ge at 0.9 Å, O at 1.7 Å, O at 2.2 Å", "Lu₂Si₂O₇ ends, before relaxing and in one cell of its face, in O₂, Lu at 0.4 Å, Si at 0.9 Å, O at 1.6 Å"], "other_endings": [], "bonding": "shortest distance across 1.92 Å (O–Ge, the film's atom first); contacts within 1.17 times their covalent radii and 0.7 Å of both atoms' shortest: O–Ge 2.0 per nm² at 1.92 Å, Lu–O 5.9 per nm² at 2.23–2.70 Å", "structure": {"cell_A": [[2.875, 4.4, 0.0], [-8.626, 4.4, 0.0], [0.0, 0.0, 53.76]], "symbols": "O Ge O O Ge O O Ge O O Ge O O Ge O O Ge O O Ge O O Ge O O Ge O O Ge O O Ge O O Ge O O Ge O O Ge O O Ge O O Ge O O Ge O O Ge O O Ge O O Ge O O Ge O O Ge O O Ge O O Ge O O Ge O O Ge O O Ge O O Ge O O Ge O O Ge O O Ge O O Ge O O O Lu Si O O O Si Lu O O O O Lu Si O O O Si Lu O O O O Lu Si O O O Si Lu O O O O Lu Si O O O Si Lu O O O O Lu Si O O O Si Lu O O O O Lu Si O O O Si Lu O O O O Lu Si O O O Si Lu O O O O Lu Si O O O Si Lu O O", "substrate_atoms": 96, "positions_from_the_learned_potential_A": [[-5.75, 6.0, 7.43], [-4.31, 6.52, 8.4], [-5.75, 7.6, 9.17], [-4.31, 5.32, 9.78], [-5.75, 4.4, 10.6], [-4.31, 7.94, 11.44], [-5.75, 5.74, 11.95], [-4.31, 6.6, 12.8], [-5.75, 7.46, 13.66], [-4.31, 5.26, 14.14], [-5.75, 4.4, 15.0], [-4.31, 7.94, 15.85], [-5.75, 5.74, 16.34], [-4.31, 6.6, 17.2], [-5.75, 7.46, 18.05], [-4.31, 5.26, 18.54], [-5.75, 4.4, 19.4], [-4.31, 7.95, 20.27], [-5.74, 5.72, 20.8], [-4.3, 6.63, 21.65], [-5.78, 7.53, 22.38], [-4.32, 5.42, 23.08], [-5.77, 4.29, 24.16], [-4.5, 7.87, 24.73], [-2.88, 6.0, 7.43], [-1.44, 6.52, 8.4], [-5.75, 3.2, 9.17], [-1.44, 5.32, 9.78], [-2.88, 4.4, 10.6], [-4.31, 3.54, 11.44], [-2.88, 5.74, 11.95], [-1.44, 6.6, 12.8], [-5.75, 3.06, 13.66], [-1.44, 5.26, 14.14], [-2.88, 4.4, 15.0], [-4.31, 3.54, 15.85], [-2.88, 5.74, 16.34], [-1.44, 6.6, 17.2], [-5.75, 3.06, 18.05], [-1.44, 5.26, 18.54], [-2.88, 4.4, 19.4], [-4.31, 3.56, 20.26], [-2.89, 5.76, 20.77], [-4.34, 2.26, 21.58], [-5.74, 3.14, 22.52], [-1.42, 5.36, 22.87], [-2.88, 4.42, 23.62], [-4.09, 3.69, 24.72], [-0.0, 1.6, 7.43], [-7.19, 6.52, 8.4], [0.0, 3.2, 9.17], [-7.19, 5.32, 9.78], [0.0, 0.0, 10.6], [1.44, 3.54, 11.44], [-0.0, 1.34, 11.95], [1.44, 2.2, 12.8], [-0.0, 3.06, 13.66], [-7.19, 5.26, 14.14], [0.0, 0.0, 15.0], [1.44, 3.54, 15.85], [0.0, 1.34, 16.34], [1.44, 2.2, 17.2], [-0.0, 3.06, 18.05], [-7.19, 5.26, 18.54], [0.0, 0.0, 19.4], [1.43, 3.53, 20.26], [0.0, 1.3, 20.81], [-7.17, 6.55, 21.63], [-0.02, 3.08, 22.42], [-7.19, 5.37, 23.19], [-5.76, 8.69, 23.77], [1.38, 3.57, 24.62], [-2.88, 1.6, 7.43], [-1.44, 2.12, 8.4], [-2.88, 3.2, 9.17], [-1.44, 0.92, 9.78], [0.0, 4.4, 10.6], [-1.44, 3.54, 11.44], [-0.0, 5.74, 11.95], [-1.44, 2.2, 12.8], [-2.88, 3.06, 13.66], [-1.44, 0.86, 14.14], [-0.0, 4.4, 15.0], [-1.44, 3.54, 15.85], [-0.0, 5.74, 16.34], [-1.44, 2.2, 17.2], [-2.88, 3.06, 18.05], [-1.44, 0.86, 18.54], [-0.0, 4.4, 19.4], [-1.43, 3.55, 20.25], [0.01, 5.75, 20.75], [-1.44, 2.2, 21.55], [-2.84, 3.1, 22.4], [-1.44, 1.02, 23.1], [0.02, 4.37, 23.7], [-1.39, 4.13, 24.78], [1.06, 5.29, 46.09], [-2.78, 4.75, 46.33], [-2.03, 2.92, 45.65], [1.18, 3.83, 45.42], [-0.26, 3.47, 44.67], [2.25, 3.87, 44.16], [-2.72, 2.97, 43.67], [-4.04, 2.31, 42.97], [-0.81, 3.39, 42.57], [-0.58, 1.25, 42.18], [-0.71, 5.47, 42.01], [0.82, 3.4, 40.92], [-2.31, 3.18, 40.93], [-1.98, 1.09, 40.44], [1.21, 2.08, 40.06], [-0.09, 1.46, 39.3], [-2.09, 4.7, 38.86], [0.22, 5.74, 38.4], [-1.09, 5.12, 37.65], [-0.77, 1.71, 37.26], [2.43, 4.03, 36.77], [-0.7, 3.8, 36.79], [0.85, 1.75, 35.66], [-2.28, 1.52, 35.67], [0.92, 3.84, 35.18], [-3.08, 2.63, 34.79], [-1.51, 6.4, 34.04], [-2.07, 3.05, 33.59], [0.24, 4.09, 33.13], [-1.06, 3.47, 32.39], [2.13, 4.45, 32.0], [-1.86, 4.57, 31.51], [-0.68, 2.14, 31.52], [-3.41, 2.31, 30.44], [0.6, 4.19, 30.45], [0.92, 2.15, 29.79], [0.01, 5.42, 29.59], [-1.28, 4.89, 28.72], [-1.45, 1.47, 28.85], [0.45, 2.67, 27.65], [-0.93, 1.81, 27.3], [-2.17, 4.75, 26.79], [-2.15, 2.6, 26.68], [-0.4, 0.51, 26.55], [-3.25, 7.49, 46.09], [1.54, 2.55, 46.33], [-6.34, 5.12, 45.65], [-3.14, 6.03, 45.42], [-4.58, 5.67, 44.67], [-2.06, 6.07, 44.16], [-7.03, 5.17, 43.67], [-8.35, 4.51, 42.97], [-5.12, 5.59, 42.57], [-4.89, 3.45, 42.18], [-5.02, 7.67, 42.01], [-3.49, 5.6, 40.92], [-6.62, 5.38, 40.93], [-6.29, 3.29, 40.44], [-3.1, 4.28, 40.06], [-4.4, 3.66, 39.3], [-6.41, 6.9, 38.86], [-4.1, 7.94, 38.4], [-5.4, 7.32, 37.65], [-5.08, 3.91, 37.26], [-1.88, 6.22, 36.77], [-5.01, 6.0, 36.79], [-3.47, 3.95, 35.66], [-6.6, 3.72, 35.67], [-3.4, 6.04, 35.18], [-7.39, 4.83, 34.79], [-5.82, 8.6, 34.04], [-6.38, 5.25, 33.59], [-4.07, 6.29, 33.13], [-5.38, 5.67, 32.39], [-2.18, 6.65, 32.0], [-6.17, 6.77, 31.51], [-4.99, 4.34, 31.52], [-7.79, 4.49, 30.48], [-3.55, 6.56, 30.2], [-3.33, 4.39, 29.88], [-4.47, 7.69, 29.47], [-5.74, 7.0, 28.73], [-6.54, 4.16, 28.32], [-4.03, 4.35, 27.82], [-5.45, 3.92, 27.11], [-6.29, 7.24, 26.62], [-5.78, 5.11, 25.93], [-2.7, 6.82, 26.61]], "relaxed_positions_A": [[-5.75, 6.0, 7.43], [-4.31, 6.52, 8.4], [-5.75, 7.6, 9.17], [-4.31, 5.32, 9.78], [-5.75, 4.4, 10.6], [-4.31, 7.94, 11.44], [-5.75, 5.74, 11.95], [-4.31, 6.6, 12.8], [-5.75, 7.46, 13.66], [-4.31, 5.26, 14.14], [-5.75, 4.4, 15.0], [-4.31, 7.94, 15.85], [-5.75, 5.74, 16.34], [-4.31, 6.6, 17.2], [-5.75, 7.46, 18.05], [-4.31, 5.26, 18.54], [-5.75, 4.4, 19.4], [-4.31, 7.94, 20.25], [-5.75, 5.72, 20.79], [-4.3, 6.63, 21.65], [-5.79, 7.54, 22.37], [-4.31, 5.42, 23.06], [-5.78, 4.26, 24.17], [-4.5, 7.82, 24.7], [-2.88, 6.0, 7.43], [-1.44, 6.52, 8.4], [-5.75, 3.2, 9.17], [-1.44, 5.32, 9.78], [-2.88, 4.4, 10.6], [-4.31, 3.54, 11.44], [-2.88, 5.74, 11.95], [-1.44, 6.6, 12.8], [-5.75, 3.06, 13.66], [-1.44, 5.26, 14.14], [-2.88, 4.4, 15.0], [-4.31, 3.54, 15.85], [-2.88, 5.74, 16.34], [-1.44, 6.6, 17.2], [-5.75, 3.06, 18.05], [-1.44, 5.26, 18.54], [-2.88, 4.4, 19.4], [-4.31, 3.55, 20.24], [-2.9, 5.77, 20.74], [-4.34, 2.25, 21.58], [-5.74, 3.14, 22.49], [-1.42, 5.34, 22.83], [-2.89, 4.42, 23.61], [-4.1, 3.65, 24.68], [-0.0, 1.6, 7.43], [-7.19, 6.52, 8.4], [0.0, 3.2, 9.17], [-7.19, 5.32, 9.78], [0.0, 0.0, 10.6], [1.44, 3.54, 11.44], [-0.0, 1.34, 11.95], [1.44, 2.2, 12.8], [0.0, 3.06, 13.66], [-7.19, 5.26, 14.14], [0.0, 0.0, 15.0], [1.44, 3.54, 15.85], [0.0, 1.34, 16.34], [1.44, 2.2, 17.2], [0.0, 3.06, 18.05], [-7.19, 5.26, 18.54], [0.0, 0.0, 19.4], [1.43, 3.52, 20.25], [0.01, 1.3, 20.8], [-7.18, 6.54, 21.65], [-0.03, 3.08, 22.41], [-7.19, 5.36, 23.19], [-5.77, 8.68, 23.79], [1.36, 3.52, 24.6], [-2.88, 1.6, 7.43], [-1.44, 2.12, 8.4], [-2.88, 3.2, 9.17], [-1.44, 0.92, 9.78], [0.0, 4.4, 10.6], [-1.44, 3.54, 11.44], [-0.0, 5.74, 11.95], [-1.44, 2.2, 12.8], [-2.88, 3.06, 13.66], [-1.44, 0.86, 14.14], [0.0, 4.4, 15.0], [-1.44, 3.54, 15.85], [0.0, 5.74, 16.34], [-1.44, 2.2, 17.2], [-2.88, 3.06, 18.05], [-1.44, 0.86, 18.54], [0.0, 4.4, 19.4], [-1.43, 3.54, 20.23], [0.01, 5.75, 20.72], [-1.44, 2.19, 21.56], [-2.84, 3.1, 22.38], [-1.45, 1.01, 23.09], [0.02, 4.36, 23.69], [-1.41, 4.16, 24.77], [1.06, 5.25, 46.02], [-2.78, 4.71, 46.26], [-2.03, 2.88, 45.58], [1.17, 3.79, 45.35], [-0.26, 3.43, 44.6], [2.25, 3.83, 44.09], [-2.72, 2.93, 43.6], [-4.04, 2.27, 42.9], [-0.81, 3.36, 42.5], [-0.58, 1.21, 42.11], [-0.71, 5.43, 41.94], [0.82, 3.37, 40.85], [-2.31, 3.14, 40.86], [-1.98, 1.05, 40.37], [1.21, 2.04, 39.99], [-0.09, 1.42, 39.24], [-2.09, 4.66, 38.79], [0.22, 5.7, 38.33], [-1.09, 5.08, 37.58], [-0.77, 1.67, 37.19], [2.43, 3.99, 36.7], [-0.7, 3.76, 36.72], [0.85, 1.71, 35.59], [-2.28, 1.48, 35.6], [0.92, 3.8, 35.11], [-3.08, 2.59, 34.72], [-1.51, 6.36, 33.97], [-2.07, 3.01, 33.52], [0.24, 4.05, 33.06], [-1.07, 3.43, 32.32], [2.13, 4.41, 31.93], [-1.86, 4.53, 31.44], [-0.68, 2.1, 31.45], [-3.42, 2.28, 30.37], [0.62, 4.15, 30.39], [0.91, 2.12, 29.77], [0.0, 5.39, 29.54], [-1.29, 4.85, 28.67], [-1.47, 1.44, 28.77], [0.46, 2.6, 27.6], [-0.92, 1.77, 27.24], [-2.18, 4.7, 26.79], [-2.11, 2.58, 26.58], [-0.41, 0.46, 26.47], [-3.25, 7.45, 46.02], [1.53, 2.51, 46.26], [-6.35, 5.08, 45.58], [-3.14, 5.99, 45.35], [-4.58, 5.63, 44.6], [-2.06, 6.03, 44.09], [-7.04, 5.13, 43.6], [-8.36, 4.47, 42.9], [-5.12, 5.56, 42.5], [-4.89, 3.41, 42.11], [-5.02, 7.63, 41.94], [-3.49, 5.57, 40.85], [-6.62, 5.34, 40.86], [-6.3, 3.25, 40.37], [-3.1, 4.24, 39.99], [-4.4, 3.62, 39.24], [-6.41, 6.86, 38.79], [-4.1, 7.9, 38.33], [-5.4, 7.28, 37.58], [-5.08, 3.87, 37.19], [-1.88, 6.19, 36.7], [-5.02, 5.96, 36.72], [-3.47, 3.91, 35.59], [-6.6, 3.68, 35.6], [-3.4, 6.0, 35.11], [-7.39, 4.79, 34.72], [-5.82, 8.56, 33.97], [-6.39, 5.21, 33.52], [-4.08, 6.25, 33.06], [-5.38, 5.63, 32.32], [-2.19, 6.61, 31.93], [-6.17, 6.73, 31.44], [-4.99, 4.3, 31.45], [-7.8, 4.47, 30.42], [-3.55, 6.51, 30.15], [-3.34, 4.36, 29.87], [-4.48, 7.65, 29.44], [-5.76, 6.97, 28.68], [-6.55, 4.1, 28.27], [-4.02, 4.31, 27.79], [-5.44, 3.87, 27.09], [-6.29, 7.2, 26.63], [-5.79, 5.08, 25.91], [-2.68, 6.77, 26.55]], "largest_force_eV_per_A": 0.157}, "run_times": ["structure search with the learned potential PET-MAD and D3 (184 atoms): 689 s on 16 vCPUs (AMD EPYC).", "r²SCAN+rVV10 potentials and edges of a bulk crystal in our DFT code (6 atoms): 4 s on 16 vCPUs (AMD EPYC).", "HSE06 band edges of a bulk crystal in our DFT code (6 atoms): 5 s on 16 vCPUs (AMD EPYC).", "r²SCAN+rVV10 potentials and edges of a bulk crystal in our DFT code (11 atoms): 4 s on 16 vCPUs (AMD EPYC).", "HSE06 band edges of a bulk crystal in our DFT code (11 atoms): 17 s on 16 vCPUs (AMD EPYC).", "r²SCAN+rVV10 relaxation of a slab in our DFT code, 2 runs (88 to 184 atoms): 137 to 2,088 s each on 16 vCPUs (AMD EPYC).", "r²SCAN+rVV10 single point of a slab in our DFT code, 2 runs (88 to 184 atoms): 50 to 644 s each on 16 vCPUs (AMD EPYC, Intel Xeon).", "r²SCAN+rVV10 relaxation of a slab in our DFT code (96 atoms): 57 s on 16 vCPUs (AMD EPYC).", "r²SCAN+rVV10 single point of a slab in our DFT code (96 atoms): 58 s on 16 vCPUs (Intel Xeon)."]}